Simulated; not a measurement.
{"property": "how strain changes a point defect's energies", "host": "germanium", "formula": "Ge", "defect": "an interstitial Ni", "symbol": "Ni_i", "method": "Plane-wave PAW DFT, in a supercell of 256 sites with one k-point away from Γ, Gaussian smearing of 0.01 eV and no symmetry, at 0 K and without vibrations, dispersion or spin–orbit coupling. Each charge starts from its own lowest site, structure and spin, which a search of many sites, rebonded shapes and random moves had found in r²SCAN and HSE06, without strain. HSE06 relaxed the atoms to 0.005 eV/Å without strain, and to 0.01 at each strain of the series. DD-r²SCAN and r²SCAN each moved the atoms again, without strain. Each method has its own lattice and elastic constants, and its cutoff's middle is 390 eV in HSE06, 570 eV in DD-r²SCAN and 570 eV in r²SCAN. DD-r²SCAN is a dielectric-dependent global hybrid on r²SCAN, whose 5.8% of exact exchange is the inverse of r²SCAN's optical permittivity. Each relaxed cell was searched for lower electronic states. A strained one starts from the unstrained structure and magnetic order, so another form may come lower under strain. Dipoles come from the stress less the perfect supercell's, averaged over the defect's own symmetry.", "known_error": "Against measurements, and as a share of their mean size, HSE06 missed the volumes of 12 dopants in Si, Ge, GaAs and diamond by 20% on average, the pressure shifts of 16 levels in Si, Ge, GaAs and InP by 19%, and the traceless dipoles of 6 defects in Si and diamond by 26%, with every clear sign right. Most of those levels' shifts are largely the band's own. No other host was checked, and so no oxide or nitride.", "definitions": "Strain and stress are positive in tension. The conventional cell's a lies along x and its b in the plane of x and y, and tensors are listed as xx, yy, zz, yz, xz and xy. The elastic dipole is minus the formation energy's slope in the strain, with the atoms' chemical potentials fixed. The relaxation volume is that energy's slope in the pressure, where 1 Å³ is 6.24 meV/GPa. It's the crystal's change of volume at a fixed number of sites. An atom's listed neighbours are only its nearest, and may leave out bonds that are over about a tenth longer. Germanium's gap and conduction edge are taken at L, as in the real crystal, though a method can put Γ lower. Under biaxial strain the crystal is a film on the named plane with a free face, and under uniaxial stress a bar along the named direction with free sides, both by linear elasticity. Slopes are for the printed orientation under each equivalent plane or direction. The series takes at each sign the one that lowers the energy most, as if the defect could turn.", "notes": ["In this host relaxation volumes, and the slopes that follow from them, depend on the supercell's size. In r²SCAN a larger supercell changed 9 of 13 tested states' relaxation volumes in this host by 12 to 36%."], "host_crystal": {"space_group": "Fd-3m", "a_b_c_Å": {"HSE06": [5.686, 5.686, 5.686], "DD-r²SCAN": [5.667, 5.667, 5.667], "r²SCAN": [5.676, 5.676, 5.676]}, "volume_per_atom_Å3": {"HSE06": 22.98, "DD-r²SCAN": 22.75, "r²SCAN": 22.86}, "bulk_modulus_GPa": {"HSE06": 72, "DD-r²SCAN": 74, "r²SCAN": 72}, "elastic_constants_in_HSE06_GPa": {"C11": 128, "C12": 44, "C44": 68}, "band_gap_eV": {"HSE06": 0.74, "DD-r²SCAN": 0.67, "r²SCAN": 0.43}, "gap_under_pressure_meV_per_GPa": {"HSE06": 50.6, "DD-r²SCAN": 48.4, "r²SCAN": 46.5}}, "states": [{"charge": 0, "net_spin_μB": 0, "structure_in_HSE06": {"point_group_within_0.04_Å": "-3m", "in_words": "One Ni lies between the sites, with 6 Ge at 2.41 Å.", "nearest_atoms_Å": ["Ni 0.00 0.00 0.00", "Ge -2.19 0.72 0.72", "Ge 0.72 -2.19 0.72", "Ge -0.72 -0.72 2.19", "Ge 2.19 -0.72 -0.72", "Ge -0.72 2.19 -0.72", "Ge 0.72 0.72 -2.19"]}, "Bader_charges_and_volumes_in_HSE06": "Ni -0.14 e and 14.6 Å³", "elastic_dipole_eV": {"HSE06": [3.1, 3.1, 3.1, 0.8, 0.8, 0.8], "DD-r²SCAN": [3.3, 3.3, 3.3, 1.0, 1.0, 1.0], "r²SCAN": [3.4, 3.4, 3.4, 1.0, 1.0, 1.0]}, "relaxation_volume_Å3": {"HSE06": 6.8, "DD-r²SCAN": 7.2, "r²SCAN": 7.6}, "slopes_of_the_formation_energy": {"meV_per_%_of_biaxial_strain": {"(0 0 1), (0 1 0), (1 0 0)": {"HSE06": -40, "DD-r²SCAN": -43, "r²SCAN": -44}}, "meV_per_%_of_strain_under_uniaxial_stress": {"[1 1 0], [0 1 1], [1 0 1]": {"HSE06": -28, "DD-r²SCAN": -31, "r²SCAN": -32}, "[1 -1 0], [1 0 -1], [0 1 -1]": {"HSE06": -11, "DD-r²SCAN": -11, "r²SCAN": -12}}}}], "agreement_of_the_methods": "Each of the defect's volumes and slopes has 3 methods. Of the 4 that aren't close to zero, they agree on every sign, and their range is a median 10% of the largest size.", "series_in_HSE06": {"hydrostatic_pressure": {"volume_change_%": [-1.5, 0.0, 1.5], "pressure_GPa": [1.13, 0.0, -1.04], "band_gap_eV": [0.796, 0.74, 0.686], "charge_0": {"change_in_formation_energy_meV": [48, 0, -44], "mean_distance_from_Ni_to_its_6_nearest_Ge_Å": [2.402, 2.411, 2.419]}}, "biaxial_strain_on_(0 0 1)_unless_another_is_named": {"strain_%": [-2.0, -1.0, 0.0, 1.0, 2.0], "stress_GPa": [-3.05, -1.47, 0.0, 1.36, 2.62], "volume_change_per_unit_strain": 1.3, "band_gap_eV": [0.715, 0.735, 0.74, 0.598, 0.45], "charge_0": {"change_in_formation_energy_meV": [84, 41, 0, -39, -77], "mean_distance_from_Ni_to_its_6_nearest_Ge_Å": [2.396, 2.403, 2.411, 2.418, 2.426]}}, "uniaxial_stress_along_[1 1 0]_unless_another_is_named": {"strain_%": [-1.0, 0.0, 1.0], "stress_GPa": [-1.42, 0.0, 1.35], "volume_change_per_unit_strain": 0.64, "band_gap_eV": [0.639, 0.74, 0.616], "charge_0": {"direction": ["[1 -1 0]", null, "[1 1 0]"], "change_in_formation_energy_meV": [12, 0, -29], "mean_distance_from_Ni_to_its_6_nearest_Ge_Å": [2.405, 2.411, 2.412]}}}, "run_times": ["HSE06 relaxation and search for lower states of the perfect supercell, in the DFT code (256 atoms): 84 s on one H200.", "HSE06 relaxation and search for lower states, in the DFT code (257 atoms): 115 s on one H200.", "HSE06 relaxations and searches for lower states under strain of the perfect supercell, in the DFT code, 4 runs (256 atoms): 146 to 266 s each on one H200.", "HSE06 relaxations and searches for lower states under strain, in the DFT code (257 atoms): 762 s on one H200.", "DD-r²SCAN relaxation and search for lower states of the perfect supercell, in the DFT code (256 atoms): 132 s on one H200.", "DD-r²SCAN relaxation and search for lower states, in the DFT code (257 atoms): 163 s on one H200.", "r²SCAN relaxation and search for lower states of the perfect supercell, in the DFT code (256 atoms): 295 s on 32 vCPUs (AMD EPYC).", "r²SCAN relaxation and search for lower states, in the DFT code (257 atoms): 1,174 s on 32 vCPUs (Intel Xeon)."]}